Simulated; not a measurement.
{"material": "I-42d AgAlS₂(110) on Cmcm InBr(111)", "family": "junctions of semiconductors and insulators", "design": {"substrate": "InBr", "film": "AgAlS2", "fit": 1}, "method": "One abrupt interface between two stoichiometric slabs in vacuum, at 0 K, with the film strained to the substrate. Indices are on the axes of each space group's standard setting. Each crystal was relaxed beforehand in r²SCAN+rVV10 in VASP. The learned potential PET-MAD ranked its faces and endings, and with D3 chose the arrangement, and but for magnetic metals and some other magnets set the film's thinning and inner displacements and each slab's far face, which DFT holds as they are. r²SCAN+rVV10 in our DFT code (PAW, 480 eV, dipole correction) relaxed up to 6 Å on each side of the interface, and the same atoms of each slab alone, for up to three pairs of endings. The values are those of the pair with the highest work of separation less the cost of its two cuts, which is the potential's less what the bare slabs gain in DFT. Band edges are those of the unstrained bulk crystals in HSE06, plus any spin–orbit shift from r²SCAN in VASP, lined up by the atoms' potentials in each slab's middle, and followed to the interface along any field there.", "check_against_measurements": {"summary": "The valence offsets were compared with published measurements on 103 pairs, whatever face was measured, and the conduction offsets on 40, many of them derived from measured gaps. They were 0.91 and 0.93 eV off (root mean square). Half of the valence offsets were within 0.38 eV, but 19 missed by over 1 eV, and the worst by 3.9 eV. Sorted afterwards, those with a face that is said to be made neutral by a partly filled plane, or with a warning of a field, did no better than predicting no change, and those with a gap of over 6 eV were about 1.2 eV off. The work and the dipole are unchecked. About a fifth of the library was added after this comparison: most of its magnets, ordered alloys and semimetals, every crystal of over 24 atoms, and those with Pr, Nd or a noble gas.", "properties": {"valence offset": {"bar": "missed, with a mean error in a change of 0.92 eV, against a bar of 0.35 and 1.76 for predicting no change", "least_change_taken_as_resolved": "0.95 eV"}, "conduction offset": {"bar": "missed, with a mean error in a change of 0.70 eV, against a bar of 0.35 and 1.42 for predicting no change", "least_change_taken_as_resolved": "0.95 eV"}}}, "known_limit": "Our DFT code often warns that a k-mesh, which is shifted off Γ, lacks the crystal's symmetry. For 107 bulk crystals with that warning, the HSE06 gaps were within 0.1 eV of VASP's. Its effect on the slabs is untested.", "warnings": ["Nothing tests how far the two crystals would react in time, or whether this interface could be grown. Other faces, endings or oxygen contents can give very different values."], "caution": "Some of these results are doubtful; see the notes after them.", "substrate": {"formula": "InBr", "space_group": "Cmcm", "lattice_lengths_A": [4.499, 12.216, 4.54], "face": "(111)", "cells_in_the_ending": 1, "outer_planes_before_relaxing": "InBr, InBr at 0.8 Å", "on_the_relaxed_bare_face": "each element's outermost atom lies at a depth of 0.0 Å for In and 0.2 Å for Br", "hse06_gap_eV": 1.31, "r2scan_rvv10_gap_without_spin_orbit_coupling_eV": 1.1, "spin_orbit_coupling_included": true, "bare_ionisation_energy_eV": 4.71, "bare_electron_affinity_eV": 3.41}, "film": {"formula": "AgAlS2", "space_group": "I-42d", "lattice_lengths_A": [5.707, 5.707, 10.278], "face": "(110)", "cells_in_the_ending": 1, "outer_planes_before_relaxing": "AgAlS, S at 0.4 Å, AgAlS at 2.1 Å, S at 2.4 Å", "on_the_relaxed_bare_face": "each element's outermost atom lies at a depth of 0.0 Å for S, 1.0 Å for Ag and 1.1 Å for Al", "note": "The lattice lengths are the unstrained crystal's, and the bare levels the strained film's.", "hse06_gap_eV": 3.19, "r2scan_rvv10_gap_without_spin_orbit_coupling_eV": 2.51, "spin_orbit_coupling_included": true, "bare_ionisation_energy_eV": 6.91, "bare_electron_affinity_eV": 3.72}, "fit": "1 cell of AgAlS₂(110) on 1 of InBr(111), with [1-1-1] along [10-1], in 40.4 Å² and 68 atoms; the film is strained by −0.4% and −2.3% in the plane and +1.4% along its normal", "values": {"valence_offset_eV": -1.25, "conduction_offset_eV": 0.63, "work_of_separation_J_per_m2": 0.62, "shortest_distance_across_A": 2.42, "interface_dipole_eV": 0.95, "alignment": "straddling (type I), with the lower conduction edge in InBr and the higher valence edge in InBr"}, "standard_errors": {}, "definitions": {"valence_offset_eV": "The film's valence edge less the substrate's.", "conduction_offset_eV": "The film's conduction edge less the substrate's.", "work_of_separation_J_per_m2": "The energy to part the interface into two relaxed slabs, with the film still strained.", "shortest_distance_across_A": "The shortest distance between an atom of the substrate and one of the film.", "interface_dipole_eV": "How far joining raises the film's levels against the substrate's, from where a common vacuum level puts them."}, "search": ["the learned potential PET-MAD, with D3's dispersion, relaxed 32 placings, and has a work of separation of 0.59 J/m² for this one", "InBr ends, before relaxing and in one cell of its face, in InBr, InBr at 0.8 Å", "AgAlS₂ ends, before relaxing and in one cell of its face, in AgAlS, S at 0.4 Å, AgAlS at 2.1 Å, S at 2.4 Å"], "other_endings": [], "bonding": "shortest distance across 2.42 Å (Al–Br, the film's atom first); contacts within 1.17 times their covalent radii and 0.7 Å of both atoms' shortest: Al–Br 2.5 per nm² at 2.42 Å, S–In 2.5 per nm² at 2.65 Å, Ag–Br 2.5 per nm² at 2.81 Å", "structure": {"cell_A": [[6.392, 0.0, 0.0], [-1.584, 6.313, 0.0], [0.0, 0.0, 56.0]], "symbols": "In Br Br In In Br Br In In Br Br In In Br Br In In Br Br In In Br Br In In Br Br In In Br Br In S Ag Al S S Ag Al S S Ag Al S S Ag Al S S Ag Al S S Ag Al S S Ag Al S S Ag Al S S Ag Al S", "substrate_atoms": 32, "positions_from_the_learned_potential_A": [[-0.9, 5.52, 7.13], [2.43, 5.03, 7.32], [5.62, 2.62, 7.91], [2.36, 2.21, 8.06], [3.93, 0.03, 10.13], [-0.88, 5.81, 10.23], [2.3, 3.43, 10.92], [5.51, 2.88, 11.04], [0.66, 0.84, 13.3], [3.86, 0.27, 13.45], [-0.92, 4.27, 14.06], [2.27, 3.7, 14.21], [3.89, 1.65, 16.39], [0.69, 1.08, 16.54], [2.3, 5.08, 17.15], [-0.89, 4.5, 17.3], [0.72, 2.46, 19.48], [3.92, 1.89, 19.63], [-0.86, 5.89, 20.24], [2.33, 5.31, 20.39], [3.94, 3.27, 22.58], [0.75, 2.7, 22.73], [3.94, 0.38, 23.33], [-0.83, 6.12, 23.48], [0.74, 3.99, 25.62], [3.74, 3.51, 25.68], [0.54, 1.13, 26.37], [3.99, 0.54, 26.55], [0.19, 5.78, 29.11], [3.7, 5.25, 29.49], [0.89, 2.49, 29.91], [4.0, 2.34, 29.23], [0.33, 5.19, 48.87], [2.27, 6.27, 47.84], [-0.08, 3.38, 47.82], [4.36, 2.4, 48.19], [1.2, 2.22, 46.42], [-0.43, 5.91, 46.58], [3.33, 2.94, 46.28], [3.57, 5.16, 46.02], [4.25, 2.02, 44.42], [0.2, 2.96, 44.18], [2.59, 6.11, 44.23], [0.43, 5.48, 44.1], [3.66, 5.44, 42.37], [3.42, 2.93, 42.21], [-0.6, 6.09, 42.18], [1.07, 2.01, 42.0], [0.28, 5.17, 40.33], [2.63, 6.09, 40.13], [0.19, 2.93, 40.15], [4.45, 2.29, 39.96], [1.25, 2.29, 38.28], [-0.57, 6.09, 38.12], [3.38, 2.93, 38.09], [3.47, 5.17, 37.91], [4.31, 2.01, 36.27], [0.27, 2.96, 36.03], [2.59, 6.09, 36.06], [0.44, 5.48, 35.85], [3.64, 5.45, 34.18], [3.41, 2.95, 34.14], [-0.63, 6.12, 33.97], [1.06, 2.04, 33.79], [0.21, 5.19, 32.09], [2.59, 6.07, 31.94], [-0.06, 2.95, 32.08], [4.27, 2.26, 31.86]], "relaxed_positions_A": [[-0.9, 5.52, 7.13], [2.43, 5.03, 7.32], [5.62, 2.62, 7.91], [2.36, 2.21, 8.06], [3.93, 0.03, 10.13], [-0.88, 5.81, 10.23], [2.3, 3.43, 10.92], [5.51, 2.88, 11.04], [0.66, 0.84, 13.3], [3.86, 0.27, 13.45], [-0.92, 4.27, 14.06], [2.27, 3.7, 14.21], [3.89, 1.65, 16.39], [0.69, 1.08, 16.54], [2.3, 5.08, 17.15], [-0.89, 4.5, 17.3], [0.72, 2.46, 19.48], [3.92, 1.89, 19.63], [-0.86, 5.89, 20.24], [2.33, 5.31, 20.39], [3.94, 3.27, 22.58], [0.75, 2.7, 22.73], [3.94, 0.38, 23.33], [-0.83, 6.12, 23.48], [0.71, 3.99, 25.61], [3.75, 3.52, 25.68], [0.54, 1.14, 26.39], [3.99, 0.54, 26.52], [0.17, 5.78, 29.08], [3.69, 5.26, 29.5], [0.92, 2.47, 29.93], [4.03, 2.36, 29.2], [0.32, 5.19, 48.88], [2.26, 6.27, 47.85], [-0.09, 3.38, 47.83], [4.35, 2.4, 48.2], [1.19, 2.22, 46.42], [-0.44, 5.91, 46.59], [3.32, 2.94, 46.29], [3.56, 5.16, 46.02], [4.24, 2.02, 44.43], [0.2, 2.96, 44.18], [2.58, 6.11, 44.23], [0.43, 5.48, 44.11], [3.65, 5.44, 42.38], [3.41, 2.93, 42.22], [-0.61, 6.09, 42.19], [1.06, 2.01, 42.01], [0.27, 5.17, 40.34], [2.62, 6.09, 40.14], [0.18, 2.94, 40.16], [4.44, 2.29, 39.97], [1.24, 2.29, 38.29], [-0.58, 6.09, 38.13], [3.38, 2.94, 38.1], [3.46, 5.17, 37.92], [4.3, 2.01, 36.28], [0.27, 2.97, 36.02], [2.59, 6.09, 36.06], [0.44, 5.48, 35.86], [3.64, 5.45, 34.19], [3.43, 2.94, 34.12], [-0.62, 6.12, 33.97], [1.06, 2.04, 33.79], [0.2, 5.19, 32.09], [2.59, 6.07, 31.95], [-0.05, 2.95, 32.09], [4.27, 2.27, 31.83]], "largest_force_eV_per_A": 0.031}, "notes_on_the_results": {"warnings": ["The joined cell has rearranged, moving an atom of In in InBr by 3.4 Å, and another search could end elsewhere."]}, "run_times": ["structure search with the learned potential PET-MAD and D3 (68 atoms): 189 s on 16 vCPUs (AMD EPYC).", "r²SCAN+rVV10 potentials and edges of a bulk crystal in our DFT code, 2 runs (4 to 8 atoms): 5 to 7 s each on 16 vCPUs (AMD EPYC).", "HSE06 band edges of a bulk crystal in our DFT code, 2 runs (4 to 8 atoms): 8 to 9 s each on 16 vCPUs (AMD EPYC).", "r²SCAN+rVV10 relaxation of a slab in our DFT code, 3 runs (32 to 68 atoms): 39 to 195 s each on 16 vCPUs (AMD EPYC, Intel Xeon).", "r²SCAN+rVV10 single point of a slab in our DFT code, 3 runs (32 to 68 atoms): 38 to 128 s each on 16 vCPUs (Intel Xeon)."]}